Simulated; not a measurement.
{"series": "Wet etching by H₂O₂ with NH₃, as an oxidant, with 3 further water molecules: Si–GeH₃, with H or OH on the centre", "what_changes": "the number of OH groups on the centre", "about": "These values are gathered from the members' own records, and the series may have further members that aren't given here. A pair of members is compared in the methods that have both. The methods disagree on it if two put it in opposite orders, each by more than any stated margin, and it's otherwise too close to tell if one is within that margin. Signs are counted likewise. A percentage is null where the mean size is within the margin. Agreement between methods doesn't show that they're right.", "quantities": [{"quantity": "the free-energy barrier at 25 °C, in kJ/mol, as the largest rise from the separate reactants, their complex or an intermediate", "methods_and_checks": ["Each cluster is a free molecule, whose name gives the bond that breaks after a dash, or as atoms 1 and 2 of its SMILES, and one step's rate isn't a film's etch rate. The functionals' values are def2-TZVPD single points by PySCF 2.15.1, in SMD water unless another continuum is named, on B3LYP-D4's structures, which a learned potential proposed, and with B3LYP-D4's vibrations. Any CCSD(T) is Psi4 1.11's DLPNO, with MP2's correction to the basis limit and ωB97M-V's solvation. The separate reactants are the cluster alone, and the etchant with its waters, each at 1 mol/L but for water, which is pure. Every method's barrier is along the path whose top is the lowest found by ωB97M-V, though it may start from a minimum beside that path, and every method's highest free energy is on that same path, which needn't be the lowest by the other methods. These calculations missed their check against measurements. ωB97M-V's barriers are 13 kJ/mol (17%) off on average for molecules in water, and order 49 of 53 clearly different pairs rightly, but its differences are about as far off as the measured ones are large. Against films' etch rates it's 27 kJ/mol (30%) off for Si, Ge and their compounds, and 44 (54%) too low for metals' oxides. It orders only 24 of 35 clear pairs of films rightly, and wrongly makes nitride faster than silica in dilute HF, and Ge slower than Si in H₂O₂.", "In our oxidations by peroxides, ωB97M-V is on average 14 kJ/mol (about 12% of the barrier) above CCSD(T) at 100 highest saddles whose O–O is over 1.7 Å, by up to 49, but on average level with it at 292 shorter ones. So a barrier with a long O–O is probably too high, and its choice between two mechanisms with unlike O–O lengths is unreliable.", "The products' complex is the lowest oxidised form that was found, which may lie further steps beyond the last saddle.", "The etchant's parts start together, and the cost of bringing them together from a dilute bath is left out."], "members": [{"member": "SiH₃–GeH₃", "note": "Oxidation in several steps. Its zero leaves out the coming together of NH₃ and H₂O₂ from a dilute bath, whose free energy is +3 kJ/mol by ωB97M-V at 1 mol/L, from three waters round each. Its record lists a doubt.", "ωB97M-V": 82.3, "PBE0-D3(BJ)": 73.8, "r²SCAN-D4": 52.3, "LC-ωPBE-D3(BJ)": 102.3, "ωB97M-V in C-PCM": 83.7}, {"member": "SiH₂(OH)–GeH₃", "note": "Oxidation in several steps. Its zero leaves out the coming together of NH₃ and H₂O₂ from a dilute bath, whose free energy is +3 kJ/mol by ωB97M-V at 1 mol/L, from three waters round each.", "ωB97M-V": 45.6, "PBE0-D3(BJ)": 35.7, "r²SCAN-D4": 26.1, "LC-ωPBE-D3(BJ)": 65.4, "ωB97M-V in C-PCM": 45.0}, {"member": "SiH(OH)₂–GeH₃", "note": "Oxidation in several steps. Its zero leaves out the coming together of NH₃ and H₂O₂ from a dilute bath, whose free energy is +3 kJ/mol by ωB97M-V at 1 mol/L, from three waters round each.", "ωB97M-V": 51.9, "PBE0-D3(BJ)": 42.5, "r²SCAN-D4": 33.4, "LC-ωPBE-D3(BJ)": 75.0, "ωB97M-V in C-PCM": 51.5}, {"member": "Si(OH)₃–GeH₃", "note": "Oxidation in several steps. Its zero leaves out the coming together of NH₃ and H₂O₂ from a dilute bath, whose free energy is +3 kJ/mol by ωB97M-V at 1 mol/L, from three waters round each.", "ωB97M-V": 55.5, "PBE0-D3(BJ)": 53.7, "r²SCAN-D4": 42.8, "LC-ωPBE-D3(BJ)": 81.0, "ωB97M-V in C-PCM": 57.6}], "agreement": {"margin": 4.0, "all methods": {"on_each_member's_sign": {"agree": 4, "disagree": 0}, "on_each_pair's_order": {"agree": 5, "disagree": 0, "too_close_to_tell": 1}}, "PBE0-D3(BJ) against ωB97M-V": {"on_each_member's_sign": {"agree": 4, "disagree": 0}, "on_each_pair's_order": {"agree": 5, "disagree": 0, "too_close_to_tell": 1}, "mean_difference": -7.4, "mean_absolute_difference_as_percent_of_the_mean_size": 12.6, "mean_absolute_difference_in_changes_between_members_as_percent_of_their_mean_size": 22.2}, "r²SCAN-D4 against ωB97M-V": {"on_each_member's_sign": {"agree": 4, "disagree": 0}, "on_each_pair's_order": {"agree": 5, "disagree": 0, "too_close_to_tell": 1}, "mean_difference": -20.2, "mean_absolute_difference_as_percent_of_the_mean_size": 34.3, "mean_absolute_difference_in_changes_between_members_as_percent_of_their_mean_size": 46.5}, "LC-ωPBE-D3(BJ) against ωB97M-V": {"on_each_member's_sign": {"agree": 4, "disagree": 0}, "on_each_pair's_order": {"agree": 5, "disagree": 0, "too_close_to_tell": 1}, "mean_difference": 22.1, "mean_absolute_difference_as_percent_of_the_mean_size": 37.6, "mean_absolute_difference_in_changes_between_members_as_percent_of_their_mean_size": 17.8}, "ωB97M-V in C-PCM against ωB97M-V": {"on_each_member's_sign": {"agree": 4, "disagree": 0}, "on_each_pair's_order": {"agree": 5, "disagree": 0, "too_close_to_tell": 1}, "mean_difference": 0.625, "mean_absolute_difference_as_percent_of_the_mean_size": 1.9, "mean_absolute_difference_in_changes_between_members_as_percent_of_their_mean_size": 8.7}}}, {"quantity": "the path's highest free energy above the separate reactants at 25 °C, in kJ/mol", "methods_and_checks": ["Each cluster is a free molecule, whose name gives the bond that breaks after a dash, or as atoms 1 and 2 of its SMILES, and one step's rate isn't a film's etch rate. The functionals' values are def2-TZVPD single points by PySCF 2.15.1, in SMD water unless another continuum is named, on B3LYP-D4's structures, which a learned potential proposed, and with B3LYP-D4's vibrations. Any CCSD(T) is Psi4 1.11's DLPNO, with MP2's correction to the basis limit and ωB97M-V's solvation. The separate reactants are the cluster alone, and the etchant with its waters, each at 1 mol/L but for water, which is pure. Every method's barrier is along the path whose top is the lowest found by ωB97M-V, though it may start from a minimum beside that path, and every method's highest free energy is on that same path, which needn't be the lowest by the other methods. These calculations missed their check against measurements. ωB97M-V's barriers are 13 kJ/mol (17%) off on average for molecules in water, and order 49 of 53 clearly different pairs rightly, but its differences are about as far off as the measured ones are large. Against films' etch rates it's 27 kJ/mol (30%) off for Si, Ge and their compounds, and 44 (54%) too low for metals' oxides. It orders only 24 of 35 clear pairs of films rightly, and wrongly makes nitride faster than silica in dilute HF, and Ge slower than Si in H₂O₂.", "In our oxidations by peroxides, ωB97M-V is on average 14 kJ/mol (about 12% of the barrier) above CCSD(T) at 100 highest saddles whose O–O is over 1.7 Å, by up to 49, but on average level with it at 292 shorter ones. So a barrier with a long O–O is probably too high, and its choice between two mechanisms with unlike O–O lengths is unreliable.", "The products' complex is the lowest oxidised form that was found, which may lie further steps beyond the last saddle.", "The etchant's parts start together, and the cost of bringing them together from a dilute bath is left out."], "members": [{"member": "SiH₃–GeH₃", "ωB97M-V": 82.3, "PBE0-D3(BJ)": 73.8, "r²SCAN-D4": 52.3, "LC-ωPBE-D3(BJ)": 102.3, "ωB97M-V in C-PCM": 83.7}, {"member": "SiH₂(OH)–GeH₃", "ωB97M-V": 45.6, "PBE0-D3(BJ)": 35.7, "r²SCAN-D4": 26.1, "LC-ωPBE-D3(BJ)": 65.4, "ωB97M-V in C-PCM": 45.0}, {"member": "SiH(OH)₂–GeH₃", "ωB97M-V": 51.9, "PBE0-D3(BJ)": 42.5, "r²SCAN-D4": 33.4, "LC-ωPBE-D3(BJ)": 75.0, "ωB97M-V in C-PCM": 51.5}, {"member": "Si(OH)₃–GeH₃", "ωB97M-V": 55.5, "PBE0-D3(BJ)": 53.7, "r²SCAN-D4": 42.8, "LC-ωPBE-D3(BJ)": 81.0, "ωB97M-V in C-PCM": 57.6}], "agreement": {"margin": 4.0, "all methods": {"on_each_member's_sign": {"agree": 4, "disagree": 0}, "on_each_pair's_order": {"agree": 5, "disagree": 0, "too_close_to_tell": 1}}, "PBE0-D3(BJ) against ωB97M-V": {"on_each_member's_sign": {"agree": 4, "disagree": 0}, "on_each_pair's_order": {"agree": 5, "disagree": 0, "too_close_to_tell": 1}, "mean_difference": -7.4, "mean_absolute_difference_as_percent_of_the_mean_size": 12.6, "mean_absolute_difference_in_changes_between_members_as_percent_of_their_mean_size": 22.2}, "r²SCAN-D4 against ωB97M-V": {"on_each_member's_sign": {"agree": 4, "disagree": 0}, "on_each_pair's_order": {"agree": 5, "disagree": 0, "too_close_to_tell": 1}, "mean_difference": -20.2, "mean_absolute_difference_as_percent_of_the_mean_size": 34.3, "mean_absolute_difference_in_changes_between_members_as_percent_of_their_mean_size": 46.5}, "LC-ωPBE-D3(BJ) against ωB97M-V": {"on_each_member's_sign": {"agree": 4, "disagree": 0}, "on_each_pair's_order": {"agree": 5, "disagree": 0, "too_close_to_tell": 1}, "mean_difference": 22.1, "mean_absolute_difference_as_percent_of_the_mean_size": 37.6, "mean_absolute_difference_in_changes_between_members_as_percent_of_their_mean_size": 17.8}, "ωB97M-V in C-PCM against ωB97M-V": {"on_each_member's_sign": {"agree": 4, "disagree": 0}, "on_each_pair's_order": {"agree": 5, "disagree": 0, "too_close_to_tell": 1}, "mean_difference": 0.625, "mean_absolute_difference_as_percent_of_the_mean_size": 1.9, "mean_absolute_difference_in_changes_between_members_as_percent_of_their_mean_size": 8.7}}}]}